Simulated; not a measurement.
{"formula": "IrSiS", "space_group": "P2_1/c", "property": "Bader charges", "method": {"name": "r²SCAN, with Bader's analysis of the density", "program": "our DFT code", "known_error": "In our tests on over 100 crystals, our DFT code's and VASP's mean charges of an element differed by 0.01 e in the median, and by about 0.3 e at most, in perchlorates, where our DFT code's match a calculation with all the electrons."}, "notes": ["A Bader charge is not an oxidation state: in a salt it's usually smaller, and in an alloy it also counts how the atoms share the space.", "Our own script averages the atoms' charges, and gives any maximum of the density on a bond between two like atoms of a non-metal or metalloid to those atoms.", "The values leave out spin–orbit coupling.", "The remaining notes are on the crystal's structure and ground state.", "The gap in r²SCAN is typically 20 to 30% too narrow, by our tests."], "values": {"mean_charges_e": {"Ir": -1.05, "Si": 1.85, "S": -0.8}, "mean_basin_volumes_Å3": {"Ir": 20.7, "Si": 8.8, "S": 18.4}}, "structure": {"cell": {"a": 5.861, "b": 5.896, "c": 5.954, "beta": 111.6}, "sites": [["Ir", "4e", 0.2283, 0.005, 0.2079], ["Si", "4e", 0.1606, 0.1304, 0.8164], ["S", "4e", 0.3392, 0.6126, 0.1355]], "relaxed_in": "r²SCAN", "starting_structure": "a guess, made by putting other elements into another crystal's structure, and relaxing or resizing it with learned potentials"}, "ground_state": {"method": "r²SCAN", "program": "our DFT code", "energy_above_hull_meV_per_atom": 0, "magnetic_order": "none"}, "run_times": {"this_property": ["Our DFT code, r²SCAN single point with Bader charges (12 atoms, 192 k-points): 36 s on 4 vCPUs (AMD EPYC)."]}}